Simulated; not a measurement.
{"formula": "Zr2NbRu5Si2", "space_group": "P4/mbm", "property": "plasma frequency and Fermi velocity", "method": {"name": "r²SCAN", "program": "The DFT code and BoltzTraP2 26.3.1", "known_error": "In our tests on 28 metals, its plasma frequencies missed the measured ones by 13% in the median and were mostly too high, most of all in the magnets Fe and FeSn, at 1.7 and 2.6 times the measured."}, "notes": ["BoltzTraP2 interpolated the bands from 190 irreducible k-points. The sums over the Fermi surface are at 300 K, without spin–orbit coupling. The plasma frequency is Drude's, unscreened. All electrons are taken to have one mean free path λ, which isn't calculated. Correlations that make electrons heavier are left out."], "caution": "Some of these results are doubtful; see the notes after them.", "structure": {"cell": {"a": 9.676, "c": 3.3}, "sites": [["Zr", "4g", 0.1733, 0.6733, 0], ["Nb", "2a", 0, 0, 0], ["Ru", "2c", 0, 0.5, 0.5], ["Ru", "8j", 0.0703, 0.2089, 0.5], ["Si", "4g", 0.3756, 0.8756, 0]], "relaxed_in": "r²SCAN", "starting_structure": "a guess, made by putting other elements into another crystal's structure, and relaxing or resizing it with learned potentials"}, "values": {"plasma_frequency_eV": 2.67, "rms_fermi_velocity_1e5_m_per_s": 3.04, "resistivity_times_mean_free_path_1e-16_ohm_m2": 22.7, "lowest_plasma_frequency_eV": 0.71, "highest_plasma_frequency_eV": 4.51, "resistivity_times_mean_free_path_along_best_axis_1e-16_ohm_m2": 8.19, "resistivity_times_mean_free_path_along_worst_axis_1e-16_ohm_m2": 197}, "ground_state": {"method": "r²SCAN", "program": "dft", "energy_above_hull_meV_per_atom": 0, "magnetic_order": "none"}, "notes_on_the_results": {"notes": ["The plasma frequency is 0.71 eV in the ab plane and 4.51 along c, with a root mean square of 2.67. On their own k-mesh, these sums have 0.46 states per eV and atom at the Fermi level.", "The resistivity times λ is 197 × 10⁻¹⁶ Ω m² in the ab plane and 8.19 along c, with a harmonic mean of 22.7.", "Its free electrons move almost only along one direction. Such a metal often opens a gap by a Peierls distortion, which needs a larger cell or less symmetry than the relaxation allows."]}, "run_times": {"this_property": ["r²SCAN single point with band energies, 5 runs (20 atoms, 144 k-points): from 14 s (bands at 36 k-points) to 62 s (bands at 320 k-points) on 16 vCPUs (AMD EPYC), summing to 2.8 min.", "BoltzTraP2, band interpolation and Boltzmann transport, 3 runs (20 atoms, 11 bands): from 3 s (36 irreducible k-points) to 4 s (190 irreducible k-points) on 4 vCPUs (AMD EPYC), summing to 11 s.", "Together these used 45 vCPU-minutes."]}}